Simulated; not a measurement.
{"property": "migration barrier, by several methods", "host": "GaSb", "host_structure": "zinc-blende", "defect": "interstitial Ar", "charge": 0, "unpaired_electrons": 0, "definition": "The highest point of the lowest path that was found on which the guest can travel without end in at least one direction, counted from the defect's lowest form (a form is a relaxed local minimum), at a fixed charge and spin. As for diffusion in equilibrium, the path needn't pass through that form, though a guest that starts there has to get out of it first. The guest may take a host atom's site while that atom stays beside it (within 3.3 Å for the lowest form, unless the path has a lower one, and about 4.7 Å on the way, or 0.3 Å more in the larger cell). It leaves out the energy to form the defect, and any trapping at others. That path is r²SCAN's, for travel in all three dimensions. Only this charge was tried. It needn't be the stable one at a given Fermi level.", "in_every_method": "The structures are r²SCAN's, in fixed supercells on the host's r²SCAN lattice, and the other methods' values are at those. A method shares the doubts of those that it builds on. There is no zero-point, thermal or spin–orbit term, and the two functionals have no added dispersion term. The values are for supercells with no spin polarisation, and a state with opposite moments on two parts of the defect can be lower.", "check_against_measurements": "The measured barriers were of guests and vacancies, mostly in silicon, all under 2.1 eV, and none of a halogen. RPA+ and CCSD(T) came no nearer than r²SCAN. The search can miss a lower form or path, which no later method would mend, and a measured barrier can include trapping or be along a harder direction.", "methods": [{"method": "r²SCAN", "program": "dft", "how": "Plane-wave PAW DFT, on the host's r²SCAN lattice, with the supercell fixed and all atoms free. Forms were relaxed from many starts and joined by climbing-image elastic bands, in r²SCAN at 420 eV, in 64 sites with 2×2×2 k-points. The search then went on from its low forms and hops in 128 sites with one mean-value k-point. In all it took 69 relaxations and 47 bands in r²SCAN. r²SCAN's barrier is from single points on the deciding structures, at 520 eV with 2×2×2 k-points. Those runs were made earlier, and aren't among the times below.", "known_error": "It missed 20 measured barriers in covalent semiconductors by 0.11 eV on average (at worst 0.75 too low).", "barrier_eV": 1.27}, {"method": "HSE06", "program": "dft", "how": "r²SCAN's value, plus the change from r²SCAN to HSE06 in self-consistent single points, in 64 sites at 520 eV with 2×2×2 k-points.", "known_error": "It missed 20 measured barriers in covalent semiconductors by 0.14 eV on average (at worst 0.76 too low).", "barrier_eV": 1.31}, {"method": "RPA+ on r²SCAN's orbitals", "program": "dft", "how": "r²SCAN's value, plus the change from r²SCAN to exact exchange with random-phase correlation and a local short-range correction, evaluated once on r²SCAN's orbitals. That is for the whole cell of 64 sites at 500 eV, without the cores' correlation, at the one k-point (½, ½, 0).", "known_error": "It missed 19 measured barriers in covalent semiconductors by 0.11 eV on average (at worst 0.78 too low). Another k-point moved its change by up to 0.24 eV in a test with a small gap, and by 0.03 or less in four others.", "barrier_eV": 1.26, "each_run_with_its_scf": ["46.2 minutes on 32 vCPUs, with 29 GiB", "41.5 minutes on 32 vCPUs, with 29 GiB"]}, {"method": "RPA+ on HSE06's orbitals", "program": "dft", "how": "HSE06's value, plus the change from HSE06 to exact exchange with random-phase correlation and a local short-range correction, evaluated once on HSE06's orbitals. That is for the whole cell of 64 sites at 500 eV, without the cores' correlation, at the one k-point (½, ½, 0).", "known_error": "It missed 20 measured barriers in covalent semiconductors by 0.11 eV on average (at worst 0.77 too low). Other k-points moved its change by up to 0.05 eV in five hops in Si and Ge.", "barrier_eV": 1.27, "each_run_with_its_scf": ["50.8 minutes on 32 vCPUs, with 37 GiB", "57.2 minutes on 32 vCPUs, with 37 GiB"]}, {"method": "CCSD(T) embedded in RPA+", "program": "dft", "how": "The value in RPA+ on HSE06's orbitals, plus the change when coupled cluster with singles, doubles and perturbative triples replaces it for a region around the defect, in the same cell and at the same k-point. It keeps about 8 to 11 virtual natural orbitals for each occupied one, with an MP2 correction for more. The rest of the crystal stays in RPA+.", "known_error": "It missed 20 measured barriers in covalent semiconductors by 0.11 eV on average (at worst 0.73 too low). A larger region or more virtual orbitals moved it by up to 0.03 eV in five simple closed-shell hops.", "why_null": "It wasn't run, since a region of whole shells, with all the nearest neighbours of the atoms that change, would have over about 48 occupied orbitals, the limit that was set for these machines' memory.", "barrier_eV": null}], "structures": {"about": "r²SCAN's places in the smaller cell, in Å, of the atoms near the change, at the minimum and then at the saddle, where like atoms are paired by nearness. The saddle needn't lie beside the minimum, so the arrows needn't show a single hop, and an atom's periodic image may be nearer to the guest than the place that is shown.", "unit_cell_ang": [[6.132, 0.0, 0.0], [0.0, 6.132, 0.0], [0.0, 0.0, 6.132]], "supercell_ang": [[0.0, 0.0, 12.265], [12.265, 0.0, 0.0], [0.0, 12.265, 0.0]], "atoms": ["Ar 0.00 0.00 0.00 → -0.12 -0.52 -0.12", "Ga -1.62 -1.62 -1.62 → -2.01 -1.14 -2.01", "Sb 0.00 -3.15 0.00 → 0.53 -3.59 0.52", "Ga 1.54 -4.63 -1.54 → 1.57 -4.61 -1.59", "Ga -1.54 -4.63 1.54 → -1.58 -4.62 1.57", "Sb -3.13 -3.13 -3.13 → -3.11 -3.19 -3.11", "Ga 1.62 -1.62 1.62 → 1.75 -1.59 1.75", "Sb 0.00 0.00 -3.15 → 0.00 0.10 -3.26", "Sb -3.15 0.00 0.00 → -3.25 0.10 0.00", "Ga 1.62 1.62 -1.62 → 1.58 1.56 -1.57", "Ga -1.62 1.62 1.62 → -1.57 1.56 1.58", "Sb 3.15 0.00 0.00 → 3.13 0.00 0.03", "Sb 0.00 0.00 3.15 → 0.03 0.00 3.13", "Sb 0.00 3.16 0.00 → 0.00 3.06 0.00"]}, "run_times": ["r²SCAN single point, in the DFT code, 2 runs (65 atoms): 35 to 37 s each on 16 vCPUs (AMD EPYC).", "HSE06 single point, in the DFT code, 2 runs (65 atoms): 215 to 270 s each on 16 vCPUs (AMD EPYC).", "RPA+ single point on r²SCAN's orbitals, in the DFT code, 2 runs (65 atoms): 2,494 to 2,773 s each on 32 vCPUs (AMD EPYC).", "RPA+ single point on HSE06's orbitals, in the DFT code, 2 runs (65 atoms): 3,048 to 3,433 s each on 32 vCPUs (AMD EPYC)."]}